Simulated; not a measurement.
{"material": "Cmc2₁ WP₂(021) on P-3m1 Ge₂As₂Te₅(0001)", "family": "metals on semiconductors and insulators", "design": {"substrate": "Ge2As2Te5", "film": "WP2", "fit": 1}, "method": "One abrupt interface between two stoichiometric slabs in vacuum, at 0 K, with the film strained to the substrate. Indices are on the axes of each space group's standard setting. Each crystal was relaxed beforehand in r²SCAN+rVV10 in VASP. The learned potential PET-MAD ranked its faces and endings, and with D3 chose the arrangement, and but for magnetic metals and some other magnets set the film's thinning and inner displacements and each slab's far face, which DFT holds as they are. r²SCAN+rVV10 in our DFT code (PAW, 480 eV, dipole correction) relaxed up to 6 Å on each side of the interface, and the same atoms of each slab alone, for up to three pairs of endings. The values are those of the pair with the highest work of separation less the cost of its two cuts, which is the potential's less what the bare slabs gain in DFT. Band edges are those of the unstrained bulk crystals in HSE06, plus any spin–orbit shift from r²SCAN in VASP, lined up by the atoms' potentials in each slab's middle, and followed to the interface along any field there.", "check_against_measurements": {"summary": "The barriers were compared with published measurements on 249 pairs, whatever face was measured and with a pair's two barriers related by its measured gap, and were 0.45 eV off for electrons and 0.53 for holes (root mean square), with the largest misses on wide gaps. Their differences between two substrates under one metal beat predicting none, though for electrons only narrowly without the gaps of over 5 eV, but those between two metals on one substrate didn't: they were 0.44 eV off against 0.38, though 70% of those measured at 0.2 eV or more had the right sign. The works were compared with those of 62 pairs, mostly from liquid drops on ceramics or glass and then raised by 28% (the median by which the solid metals' calculated surface energies exceed their liquids' measured surface tensions), and were 0.76 J/m² too high on average, most of all on nitrides, SiC and diamond, and their differences were worse than predicting none (1.04 against 0.54 J/m²). The dipole is unchecked. Where two metals' barriers were calculated to differ by 0.65 eV or more, the measured difference was typically a third of that, so a ranking of metals is the calculation's, and may not hold in real contacts. The 25 electron barriers that were calculated at 0.6 eV or less, with 1.5 eV or more for holes, were 0.5 eV too low on average. About a fifth of the library was added after this comparison: most of its magnets, ordered alloys and semimetals, every crystal of over 24 atoms, and those with Pr, Nd or a noble gas. Eleven electron barriers with those metals, seven of them Cr's, were then 0.77 eV off, or 0.43 without Cr on BN, which was 2.2 eV too low. Three more were stopped unfinished.", "properties": {"electron barrier": {"bar": "missed, with an error in a change of substrate of 0.63 eV, against a bar of 0.40 and 1.31 for predicting no change", "least_change_taken_as_resolved": "0.65 eV"}, "hole barrier": {"bar": "missed, with an error in a change of substrate of 0.80 eV, against a bar of 0.40 and 1.71 for predicting no change", "least_change_taken_as_resolved": "0.8 eV"}}, "failed": {"a barrier's change between two metals on one substrate": "an error of 0.44 eV, against a bar of 0.40 and 0.38 for predicting no change", "work of separation": "an error in a change of 1.04 J/m², against a bar of 0.45 and 0.54 for predicting no change"}}, "known_limit": "Against measurements of liquid metals on crystals with a gap, this method's works of separation did worse than predicting no change. They are those of ideal, clean faces, and can be many times the measured ones, above all on diamond, SiC and nitrides.", "warnings": ["Spin–orbit coupling may close or invert Ge₂As₂Te₅'s gap, which these edges don't allow for, so they may be out by a few tenths of an eV.", "Nothing tests how far the two crystals would react in time, or whether this interface could be grown. Other faces, endings or oxygen contents can give very different values."], "substrate": {"formula": "Ge2As2Te5", "space_group": "P-3m1", "lattice_lengths_A": [4.111, 4.111, 16.885], "face": "(0001)", "cells_in_the_ending": 1, "outer_planes_before_relaxing": "Te, As at 1.5 Å", "on_the_relaxed_bare_face": "each element's outermost atom lies at a depth of 0.0 Å for Te, 1.5 Å for As and 5.1 Å for Ge", "hse06_gap_eV": 0.45, "r2scan_rvv10_gap_without_spin_orbit_coupling_eV": 0.33, "spin_orbit_coupling_included": true, "bare_ionisation_energy_eV": 4.75, "bare_electron_affinity_eV": 4.3}, "film": {"formula": "WP2", "space_group": "Cmc2_1", "lattice_lengths_A": [3.172, 11.144, 4.972], "face": "(021)", "cells_in_the_ending": 1, "outer_planes_before_relaxing": "P₂, P at 1.3 Å, W at 1.6 Å, W at 2.1 Å", "on_the_relaxed_bare_face": "each element's outermost atom lies at a depth of 0.0 Å for P and 1.9 Å for W", "note": "The lattice lengths are the unstrained crystal's, and the bare levels the strained film's.", "bare_work_function_eV": 5.09}, "fit": "5 cells of WP₂(021) on 8 of Ge₂As₂Te₅(0001), with [51-2] along [5-4-10], in 117.1 Å² and 264 atoms; the film is strained by +3.7% and −4.7% in the plane and +0.3% along its normal", "values": {"electron_barrier_eV": 0.23, "hole_barrier_eV": 0.22, "work_of_separation_J_per_m2": 0.43, "shortest_distance_across_A": 2.63, "interface_dipole_eV": 0.56}, "standard_errors": {}, "definitions": {"electron_barrier_eV": "The substrate's conduction edge less the Fermi level.", "hole_barrier_eV": "The Fermi level less the substrate's valence edge.", "work_of_separation_J_per_m2": "The energy to part the interface into two relaxed slabs, with the film still strained.", "shortest_distance_across_A": "The shortest distance between an atom of the substrate and one of the film.", "interface_dipole_eV": "How far joining raises the film's levels against the substrate's, from where a common vacuum level puts them."}, "search": ["the learned potential PET-MAD, with D3's dispersion, relaxed 32 placings, and has a work of separation of 0.43 J/m² for this one", "Ge₂As₂Te₅ ends, before relaxing and in one cell of its face, in Te, As at 1.5 Å", "WP₂ ends, before relaxing and in one cell of its face, in P₂, P at 1.3 Å, W at 1.6 Å, W at 2.1 Å"], "other_endings": [], "bonding": "shortest distance across 2.63 Å (P–Te, the film's atom first); contacts within 1.17 times their covalent radii and 0.7 Å of both atoms' shortest: P–Te 2.6 per nm² at 2.63–2.86 Å", "structure": {"cell_A": [[-2.056, 10.681, 0.0], [-10.278, -3.56, 0.0], [0.0, 0.0, 60.48]], "symbols": "Te As Te Ge Te Ge Te As Te Te As Te Ge Te Ge Te As Te Te As Te Ge Te Ge Te As Te Te As Te Ge Te Ge Te As Te Te As Te Ge Te Ge Te As Te Te As Te Ge Te Ge Te As Te Te As Te Ge Te Ge Te As Te Te As Te Ge Te Ge Te As Te Te As Te Ge Te Ge Te As Te Te As Te Ge Te Ge Te As Te Te As Te Ge Te Ge Te As Te Te As Te Ge Te Ge Te As Te Te As Te Ge Te Ge Te As Te Te As Te Ge Te Ge Te As Te Te As Te Ge Te Ge Te As Te Te As Te Ge Te Ge Te As Te P W W P P P P W W P P P P W W P P P P W W P P P P W W P P P P W W P P P P W W P P P P W W P P P P W W P P P P W W P P P P W W P P P P W W P P P P W W P P P P W W P P P P W W P P P P W W P P P P W W P P P P W W P P P P W W P P P P W W P P P", "substrate_atoms": 144, "positions_from_the_learned_potential_A": [[-6.17, 1.19, 6.69], [-8.22, 0.0, 8.25], [-8.22, 2.37, 10.08], [-6.17, 1.19, 11.77], [-8.22, 0.0, 13.55], [-8.22, 2.37, 15.32], [-6.17, 1.19, 17.02], [-8.22, 0.0, 18.89], [-8.22, 2.37, 20.42], [-6.17, 1.19, 23.56], [-8.22, 0.0, 25.09], [-8.22, 2.37, 26.96], [-6.17, 1.19, 28.66], [-8.22, 0.0, 30.43], [-8.22, 2.37, 32.21], [-6.15, 1.18, 33.86], [-8.28, 0.05, 35.76], [-8.18, 2.34, 37.35], [-8.22, 4.75, 6.69], [-10.28, 3.56, 8.25], [-10.27, 5.94, 10.08], [-8.22, 4.75, 11.77], [-10.28, 3.56, 13.55], [-10.28, 5.93, 15.32], [-8.22, 4.75, 17.02], [-10.28, 3.56, 18.89], [-10.28, 5.93, 20.42], [-8.22, 4.75, 23.56], [-10.28, 3.56, 25.09], [-10.28, 5.93, 26.96], [-8.22, 4.75, 28.66], [-10.28, 3.56, 30.43], [-10.28, 5.93, 32.21], [-8.23, 4.7, 33.93], [-10.26, 3.56, 35.72], [-10.35, 6.0, 37.27], [-2.05, 1.19, 6.69], [-4.11, 0.0, 8.25], [-4.11, 2.37, 10.08], [-2.06, 1.19, 11.77], [-4.11, 0.0, 13.55], [-4.11, 2.37, 15.32], [-2.06, 1.19, 17.02], [-4.11, 0.0, 18.89], [-4.11, 2.37, 20.42], [-2.06, 1.19, 23.56], [-4.11, 0.0, 25.09], [-4.11, 2.37, 26.96], [-2.06, 1.19, 28.66], [-4.11, 0.0, 30.43], [-4.11, 2.37, 32.21], [-2.0, 1.22, 33.9], [-4.1, -0.02, 35.67], [-4.11, 2.29, 37.19], [-4.11, 4.75, 6.69], [-6.17, 3.56, 8.25], [-6.16, 5.94, 10.08], [-4.11, 4.75, 11.77], [-6.17, 3.56, 13.55], [-6.17, 5.93, 15.32], [-4.11, 4.75, 17.02], [-6.17, 3.56, 18.89], [-6.17, 5.93, 20.42], [-4.11, 4.75, 23.56], [-6.17, 3.56, 25.09], [-6.17, 5.93, 26.96], [-4.11, 4.75, 28.66], [-6.17, 3.56, 30.43], [-6.17, 5.93, 32.21], [-4.1, 4.75, 33.9], [-6.23, 3.57, 35.75], [-6.2, 5.94, 37.42], [-6.17, 8.31, 6.69], [-8.22, 7.12, 8.25], [-6.16, -1.19, 10.08], [-6.17, 8.31, 11.77], [-8.22, 7.12, 13.55], [-6.17, -1.19, 15.32], [-6.17, 8.31, 17.02], [-8.22, 7.12, 18.89], [-6.17, -1.19, 20.42], [-6.17, 8.31, 23.56], [-8.22, 7.12, 25.09], [-6.17, -1.19, 26.96], [-6.17, 8.31, 28.66], [-8.22, 7.12, 30.43], [-6.17, -1.19, 32.21], [-6.17, 8.25, 33.89], [-8.12, 7.19, 35.71], [-6.09, -1.16, 37.18], [-8.22, -2.37, 6.69], [-10.28, -3.56, 8.25], [-10.27, -1.19, 10.08], [-8.22, -2.37, 11.77], [0.0, 0.0, 13.55], [-10.28, -1.19, 15.32], [-8.22, -2.37, 17.02], [0.0, 0.0, 18.89], [-10.28, -1.19, 20.42], [-8.22, -2.37, 23.56], [0.0, 0.0, 25.09], [-10.28, -1.19, 26.96], [-8.22, -2.37, 28.66], [0.0, 0.0, 30.43], [-10.28, -1.19, 32.21], [-8.22, -2.39, 33.89], [-0.06, 0.06, 35.8], [-10.29, -1.17, 37.42], [-10.28, 1.19, 6.69], [-2.05, 3.56, 8.25], [-2.05, 5.94, 10.08], [-10.28, 1.19, 11.77], [-2.06, 3.56, 13.55], [-2.06, 5.93, 15.32], [-10.28, 1.19, 17.02], [-2.06, 3.56, 18.89], [-2.06, 5.93, 20.42], [-10.28, 1.19, 23.56], [-2.06, 3.56, 25.09], [-2.06, 5.93, 26.96], [-10.28, 1.19, 28.66], [-2.06, 3.56, 30.43], [-2.06, 5.93, 32.21], [-10.25, 1.21, 33.93], [-2.07, 3.42, 35.71], [-2.16, 5.97, 37.27], [-2.05, 8.31, 6.69], [-4.11, 7.12, 8.25], [-4.11, 9.5, 10.08], [-2.06, 8.31, 11.77], [-4.11, 7.12, 13.55], [-4.11, 9.49, 15.32], [-2.06, 8.31, 17.02], [-4.11, 7.12, 18.89], [-4.11, 9.49, 20.42], [-2.06, 8.31, 23.56], [-4.11, 7.12, 25.09], [-4.11, 9.49, 26.96], [-2.06, 8.31, 28.66], [-4.11, 7.12, 30.43], [-4.11, 9.49, 32.21], [-2.06, 8.31, 33.93], [-4.2, 7.15, 35.81], [-4.2, 9.55, 37.42], [-5.76, 8.52, 53.79], [-3.55, 9.14, 52.91], [-4.0, -0.09, 52.38], [-11.77, 4.4, 52.43], [-4.28, 7.67, 51.13], [-6.09, 8.71, 50.84], [-11.72, 4.37, 50.19], [-11.11, 2.12, 49.33], [-3.42, 7.16, 48.86], [-4.16, 9.5, 48.54], [-10.27, 3.54, 47.44], [-1.83, 8.13, 47.21], [-4.16, 9.48, 46.4], [-3.53, 7.23, 45.63], [-6.16, 8.74, 45.14], [-1.55, 6.08, 44.85], [-2.72, 8.65, 43.74], [-4.54, 9.7, 43.49], [-1.5, 6.04, 42.69], [-6.22, 8.78, 41.88], [-1.89, 8.16, 41.45], [-4.22, 7.62, 41.16], [-3.69, -0.28, 40.07], [-1.88, 6.28, 39.89], [-2.06, 0.69, 53.79], [-10.13, -2.25, 52.91], [-2.35, 2.75, 52.38], [-10.13, 7.24, 52.43], [-0.58, -0.16, 51.13], [-2.39, 0.88, 50.84], [-10.07, 7.21, 50.19], [-9.47, 4.97, 49.33], [-12.05, 6.45, 48.86], [-0.46, 1.66, 48.54], [-8.62, 6.39, 47.44], [-10.47, 7.42, 47.21], [-0.46, 1.64, 46.4], [-12.17, 6.51, 45.63], [-2.46, 0.9, 45.14], [-10.19, 5.36, 44.85], [-9.3, -2.75, 43.74], [-0.84, 1.87, 43.49], [-10.13, 5.33, 42.69], [-2.53, 0.93, 41.89], [-10.55, 7.43, 41.45], [-2.58, 10.46, 41.16], [-1.9, 2.5, 40.04], [-10.53, 5.53, 39.9], [-7.41, 5.67, 53.79], [-5.19, 6.29, 52.91], [-7.7, 7.74, 52.38], [-3.14, 5.11, 52.43], [-5.93, 4.82, 51.13], [-7.74, 5.87, 50.84], [-3.09, 5.08, 50.19], [-2.48, 2.83, 49.33], [-5.06, 4.32, 48.86], [-5.8, 6.65, 48.54], [-1.63, 4.25, 47.44], [-3.48, 5.28, 47.21], [-5.8, 6.63, 46.4], [-5.18, 4.38, 45.63], [-7.8, 5.89, 45.14], [-3.2, 3.23, 44.83], [-4.36, 5.81, 43.74], [-6.18, 6.84, 43.49], [-3.14, 3.2, 42.67], [-7.86, 5.93, 41.91], [-3.52, 5.35, 41.45], [-5.86, 4.77, 41.25], [-7.28, 7.46, 40.05], [-3.77, 3.61, 39.72], [-10.7, -0.03, 53.79], [-8.48, 0.59, 52.91], [-10.98, 2.04, 52.38], [-6.43, -0.59, 52.43], [-9.22, -0.88, 51.13], [-0.75, 3.73, 50.84], [-6.37, -0.62, 50.19], [-7.82, 7.82, 49.33], [-8.35, -1.38, 48.86], [-9.09, 0.95, 48.54], [-4.92, -1.44, 47.44], [-6.77, -0.41, 47.21], [-9.09, 0.93, 46.4], [-8.47, -1.32, 45.63], [-0.82, 3.75, 45.14], [-8.54, 8.22, 44.83], [-7.65, 0.1, 43.74], [-9.46, 1.15, 43.5], [-8.49, 8.18, 42.67], [-0.87, 3.78, 41.91], [-6.83, -0.39, 41.4], [-9.15, -0.94, 41.26], [-10.28, 1.62, 39.99], [-7.13, -2.17, 39.7], [-9.05, 2.82, 53.79], [-6.84, 3.44, 52.91], [-9.34, 4.89, 52.38], [-4.78, 2.26, 52.43], [-7.57, 1.97, 51.13], [-9.38, 3.02, 50.84], [-4.73, 2.23, 50.19], [-4.12, -0.02, 49.33], [-6.71, 1.47, 48.86], [-7.45, 3.8, 48.54], [-3.28, 1.41, 47.44], [-5.12, 2.43, 47.21], [-7.45, 3.78, 46.4], [-6.82, 1.53, 45.63], [-9.45, 3.04, 45.14], [-4.84, 0.38, 44.82], [-6.0, 2.95, 43.74], [-7.83, 3.99, 43.5], [-4.79, 0.35, 42.67], [-9.5, 3.07, 41.91], [-5.18, 2.48, 41.4], [-7.5, 1.91, 41.27], [-8.64, 4.48, 39.99], [-5.56, 0.79, 39.61]], "relaxed_positions_A": [[-6.17, 1.19, 6.69], [-8.22, 0.0, 8.25], [-8.22, 2.37, 10.08], [-6.17, 1.19, 11.77], [-8.22, 0.0, 13.55], [-8.22, 2.37, 15.32], [-6.17, 1.19, 17.02], [-8.22, 0.0, 18.89], [-8.22, 2.37, 20.42], [-6.17, 1.19, 23.56], [-8.22, 0.0, 25.09], [-8.22, 2.37, 26.96], [-6.17, 1.19, 28.66], [-8.22, 0.0, 30.43], [-8.22, 2.37, 32.21], [-6.13, 1.17, 33.86], [-8.35, 0.1, 35.83], [-8.21, 2.37, 37.4], [-8.22, 4.75, 6.69], [-10.28, 3.56, 8.25], [-10.27, 5.94, 10.08], [-8.22, 4.75, 11.77], [-10.28, 3.56, 13.55], [-10.28, 5.93, 15.32], [-8.22, 4.75, 17.02], [-10.28, 3.56, 18.89], [-10.28, 5.93, 20.42], [-8.22, 4.75, 23.56], [-10.28, 3.56, 25.09], [-10.28, 5.93, 26.96], [-8.22, 4.75, 28.66], [-10.28, 3.56, 30.43], [-10.28, 5.93, 32.21], [-8.23, 4.7, 33.93], [-10.31, 3.6, 35.72], [-10.33, 6.04, 37.27], [-2.05, 1.19, 6.69], [-4.11, 0.0, 8.25], [-4.11, 2.37, 10.08], [-2.06, 1.19, 11.77], [-4.11, 0.0, 13.55], [-4.11, 2.37, 15.32], [-2.06, 1.19, 17.02], [-4.11, 0.0, 18.89], [-4.11, 2.37, 20.42], [-2.06, 1.19, 23.56], [-4.11, 0.0, 25.09], [-4.11, 2.37, 26.96], [-2.06, 1.19, 28.66], [-4.11, 0.0, 30.43], [-4.11, 2.37, 32.21], [-2.01, 1.2, 33.88], [-4.19, 0.04, 35.68], [-4.14, 2.28, 37.21], [-4.11, 4.75, 6.69], [-6.17, 3.56, 8.25], [-6.16, 5.94, 10.08], [-4.11, 4.75, 11.77], [-6.17, 3.56, 13.55], [-6.17, 5.93, 15.32], [-4.11, 4.75, 17.02], [-6.17, 3.56, 18.89], [-6.17, 5.93, 20.42], [-4.11, 4.75, 23.56], [-6.17, 3.56, 25.09], [-6.17, 5.93, 26.96], [-4.11, 4.75, 28.66], [-6.17, 3.56, 30.43], [-6.17, 5.93, 32.21], [-4.09, 4.74, 33.9], [-6.31, 3.61, 35.84], [-6.23, 5.94, 37.49], [-6.17, 8.31, 6.69], [-8.22, 7.12, 8.25], [-6.16, -1.19, 10.08], [-6.17, 8.31, 11.77], [-8.22, 7.12, 13.55], [-6.17, -1.19, 15.32], [-6.17, 8.31, 17.02], [-8.22, 7.12, 18.89], [-6.17, -1.19, 20.42], [-6.17, 8.31, 23.56], [-8.22, 7.12, 25.09], [-6.17, -1.19, 26.96], [-6.17, 8.31, 28.66], [-8.22, 7.12, 30.43], [-6.17, -1.19, 32.21], [-6.15, 8.26, 33.87], [-8.19, 7.28, 35.72], [-6.11, -1.13, 37.21], [-8.22, -2.37, 6.69], [-10.28, -3.56, 8.25], [-10.27, -1.19, 10.08], [-8.22, -2.37, 11.77], [0.0, 0.0, 13.55], [-10.28, -1.19, 15.32], [-8.22, -2.37, 17.02], [0.0, 0.0, 18.89], [-10.28, -1.19, 20.42], [-8.22, -2.37, 23.56], [0.0, 0.0, 25.09], [-10.28, -1.19, 26.96], [-8.22, -2.37, 28.66], [0.0, 0.0, 30.43], [-10.28, -1.19, 32.21], [-8.21, -2.39, 33.9], [-0.13, 0.13, 35.9], [-10.31, -1.14, 37.48], [-10.28, 1.19, 6.69], [-2.05, 3.56, 8.25], [-2.05, 5.94, 10.08], [-10.28, 1.19, 11.77], [-2.06, 3.56, 13.55], [-2.06, 5.93, 15.32], [-10.28, 1.19, 17.02], [-2.06, 3.56, 18.89], [-2.06, 5.93, 20.42], [-10.28, 1.19, 23.56], [-2.06, 3.56, 25.09], [-2.06, 5.93, 26.96], [-10.28, 1.19, 28.66], [-2.06, 3.56, 30.43], [-2.06, 5.93, 32.21], [-10.25, 1.21, 33.93], [-2.18, 3.45, 35.72], [-2.18, 5.95, 37.28], [-2.05, 8.31, 6.69], [-4.11, 7.12, 8.25], [-4.11, 9.5, 10.08], [-2.06, 8.31, 11.77], [-4.11, 7.12, 13.55], [-4.11, 9.49, 15.32], [-2.06, 8.31, 17.02], [-4.11, 7.12, 18.89], [-4.11, 9.49, 20.42], [-2.06, 8.31, 23.56], [-4.11, 7.12, 25.09], [-4.11, 9.49, 26.96], [-2.06, 8.31, 28.66], [-4.11, 7.12, 30.43], [-4.11, 9.49, 32.21], [-2.06, 8.31, 33.93], [-4.29, 7.18, 35.92], [-4.21, 9.55, 37.52], [-5.73, 8.5, 53.83], [-3.52, 9.12, 52.95], [-3.97, -0.11, 52.41], [-11.74, 4.38, 52.46], [-4.25, 7.65, 51.17], [-6.06, 8.7, 50.87], [-11.69, 4.35, 50.23], [-11.08, 2.1, 49.36], [-3.39, 7.15, 48.89], [-4.13, 9.48, 48.57], [-10.24, 3.52, 47.47], [-1.8, 8.11, 47.24], [-4.13, 9.46, 46.43], [-3.5, 7.21, 45.66], [-6.13, 8.72, 45.17], [-1.53, 6.07, 44.86], [-2.72, 8.65, 43.76], [-4.54, 9.7, 43.52], [-1.49, 6.06, 42.7], [-6.23, 8.77, 41.9], [-1.88, 8.16, 41.46], [-4.23, 7.61, 41.17], [-3.67, -0.3, 40.07], [-1.9, 6.3, 39.87], [-2.03, 0.67, 53.83], [-10.1, -2.27, 52.95], [-2.32, 2.74, 52.41], [-10.1, 7.23, 52.46], [-0.55, -0.18, 51.17], [-2.36, 0.86, 50.87], [-10.04, 7.2, 50.23], [-9.44, 4.95, 49.36], [-12.02, 6.43, 48.89], [-0.43, 1.65, 48.57], [-8.59, 6.37, 47.47], [-10.44, 7.4, 47.24], [-0.43, 1.63, 46.43], [-12.14, 6.5, 45.66], [-2.43, 0.89, 45.17], [-10.17, 5.36, 44.86], [-9.3, -2.75, 43.76], [-0.83, 1.87, 43.53], [-10.14, 5.32, 42.7], [-2.53, 0.94, 41.9], [-10.54, 7.43, 41.46], [-2.57, 10.48, 41.18], [-1.9, 2.5, 40.01], [-10.56, 5.55, 39.86], [-7.38, 5.65, 53.83], [-5.16, 6.27, 52.95], [-7.67, 7.72, 52.41], [-3.11, 5.09, 52.46], [-5.9, 4.8, 51.17], [-7.71, 5.85, 50.87], [-3.06, 5.06, 50.23], [-2.45, 2.81, 49.36], [-5.03, 4.3, 48.89], [-5.77, 6.63, 48.57], [-1.6, 4.24, 47.47], [-3.45, 5.26, 47.24], [-5.77, 6.61, 46.43], [-5.15, 4.36, 45.66], [-7.77, 5.87, 45.17], [-3.18, 3.22, 44.85], [-4.36, 5.8, 43.76], [-6.18, 6.84, 43.53], [-3.14, 3.21, 42.69], [-7.87, 5.93, 41.92], [-3.52, 5.35, 41.46], [-5.87, 4.76, 41.25], [-7.27, 7.46, 40.02], [-3.76, 3.64, 39.69], [-10.67, -0.04, 53.83], [-8.45, 0.58, 52.95], [-10.96, 2.02, 52.41], [-6.4, -0.61, 52.46], [-9.19, -0.89, 51.17], [-0.72, 3.71, 50.87], [-6.34, -0.64, 50.23], [-7.8, 7.8, 49.36], [-8.32, -1.4, 48.89], [-9.06, 0.93, 48.57], [-4.89, -1.46, 47.47], [-6.74, -0.43, 47.24], [-9.06, 0.91, 46.43], [-8.44, -1.34, 45.66], [-0.79, 3.73, 45.17], [-8.52, 8.21, 44.85], [-7.64, 0.09, 43.75], [-9.46, 1.15, 43.54], [-8.49, 8.17, 42.69], [-0.88, 3.78, 41.92], [-6.82, -0.41, 41.41], [-9.14, -0.92, 41.26], [-10.3, 1.63, 39.97], [-7.14, -2.18, 39.68], [-9.02, 2.8, 53.83], [-6.81, 3.42, 52.95], [-9.31, 4.87, 52.41], [-4.75, 2.24, 52.46], [-7.54, 1.95, 51.17], [-9.35, 3.0, 50.87], [-4.7, 2.21, 50.23], [-4.1, -0.03, 49.36], [-6.68, 1.45, 48.89], [-7.42, 3.78, 48.57], [-3.25, 1.39, 47.47], [-5.09, 2.42, 47.24], [-7.42, 3.76, 46.43], [-6.79, 1.51, 45.66], [-9.42, 3.02, 45.17], [-4.82, 0.37, 44.85], [-5.99, 2.95, 43.75], [-7.82, 3.99, 43.54], [-4.78, 0.35, 42.69], [-9.49, 3.07, 41.91], [-5.15, 2.49, 41.41], [-7.48, 1.9, 41.3], [-8.66, 4.49, 39.98], [-5.55, 0.79, 39.62]], "largest_force_eV_per_A": 0.045}, "run_times": ["structure search with the learned potential PET-MAD and D3 (264 atoms): 318 s on 16 vCPUs (Intel Xeon).", "r²SCAN+rVV10 potentials and edges of a bulk crystal in our DFT code (9 atoms): 10 s on 16 vCPUs (Intel Xeon).", "HSE06 band edges of a bulk crystal in our DFT code (9 atoms): 16 s on 16 vCPUs (Intel Xeon).", "r²SCAN+rVV10 relaxation of a slab in our DFT code, 3 runs (120 to 264 atoms): 433 to 1,326 s each on 16 vCPUs (AMD EPYC, Intel Xeon).", "r²SCAN+rVV10 single point of a slab in our DFT code, 3 runs (120 to 264 atoms): 41 to 418 s each on 16 vCPUs (AMD EPYC)."]}